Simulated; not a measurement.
{"formula": "V6MnAl", "space_group": "Pm-3", "property": "Bader charges", "method": {"name": "r²SCAN, with Bader's analysis of the density", "program": "our DFT code", "known_error": "In our tests on over 100 crystals, our DFT code's and VASP's mean charges of an element differed by 0.01 e in the median, and by about 0.3 e at most, in perchlorates, where our DFT code's match a calculation with all the electrons."}, "notes": ["A Bader charge is not an oxidation state: in a salt it's usually smaller, and in an alloy it also counts how the atoms share the space.", "Our own script averages the atoms' charges, and gives any maximum of the density on a bond between two like atoms of a non-metal or metalloid to those atoms.", "Electrons between the atoms, as in an electride, count as an atom's unless the density has a maximum there.", "The remaining notes are on the crystal's structure and ground state.", "r²SCAN can give a metal moments that are too large, or that the real one lacks, and can choose the wrong order."], "values": {"mean_charges_e": {"V": 0.24, "Mn": -1.04, "Al": -0.42}, "mean_basin_volumes_Å3": {"V": 12.6, "Mn": 16.1, "Al": 14.5}}, "structure": {"cell": {"a": 4.74}, "sites": [["V", "6f", 0.2442, 0, 0.5], ["Mn", "1a", 0, 0, 0], ["Al", "1b", 0.5, 0.5, 0.5]], "relaxed_in": "r²SCAN", "starting_structure": "a guess, made by putting other elements into a known structure and scaling its cell"}, "ground_state": {"method": "r²SCAN", "program": "our DFT code", "energy_above_hull_meV_per_atom": 54, "magnetic_order": "ferrimagnetic"}, "run_times": {"this_property": ["Our DFT code, r²SCAN single point with Bader charges (8 atoms, 864 k-points, spin-polarised): 56 s on 4 vCPUs (AMD EPYC)."]}}